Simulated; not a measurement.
{"material": "P6₃/mmc Ta₄AlC₃(0001) on Pm-3m SrTiO₃(100)", "family": "metals on semiconductors and insulators", "design": {"substrate": "SrTiO3", "film": "Ta4AlC3", "fit": 1}, "method": "One abrupt interface between two stoichiometric slabs in vacuum, at 0 K, with the film strained to the substrate. Indices are on the axes of each space group's standard setting. Each crystal was relaxed beforehand in r²SCAN+rVV10 in VASP. The learned potential PET-MAD ranked its faces and endings, and with D3 chose the arrangement, and but for magnetic metals and some other magnets set the film's thinning and inner displacements and each slab's far face, which DFT holds as they are. r²SCAN+rVV10 in our DFT code (PAW, 480 eV, dipole correction) relaxed up to 6 Å on each side of the interface, and the same atoms of each slab alone, for up to three pairs of endings. The values are those of the pair with the highest work of separation less the cost of its two cuts, which is the potential's less what the bare slabs gain in DFT. Band edges are those of the unstrained bulk crystals in HSE06, plus any spin–orbit shift from r²SCAN in VASP, lined up by the atoms' potentials in each slab's middle, and followed to the interface along any field there.", "check_against_measurements": {"summary": "The barriers were compared with published measurements on 249 pairs, whatever face was measured and with a pair's two barriers related by its measured gap, and were 0.45 eV off for electrons and 0.53 for holes (root mean square), with the largest misses on wide gaps. Their differences between two substrates under one metal beat predicting none, though for electrons only narrowly without the gaps of over 5 eV, but those between two metals on one substrate didn't: they were 0.44 eV off against 0.38, though 70% of those measured at 0.2 eV or more had the right sign. The works were compared with those of 62 pairs, mostly from liquid drops on ceramics or glass and then raised by 28% (the median by which the solid metals' calculated surface energies exceed their liquids' measured surface tensions), and were 0.76 J/m² too high on average, most of all on nitrides, SiC and diamond, and their differences were worse than predicting none (1.04 against 0.54 J/m²). The dipole is unchecked. Where two metals' barriers were calculated to differ by 0.65 eV or more, the measured difference was typically a third of that, so a ranking of metals is the calculation's, and may not hold in real contacts. The 25 electron barriers that were calculated at 0.6 eV or less, with 1.5 eV or more for holes, were 0.5 eV too low on average. About a fifth of the library was added after this comparison: most of its magnets, ordered alloys and semimetals, every crystal of over 24 atoms, and those with Pr, Nd or a noble gas. Eleven electron barriers with those metals, seven of them Cr's, were then 0.77 eV off, or 0.43 without Cr on BN, which was 2.2 eV too low. Three more were stopped unfinished.", "properties": {"electron barrier": {"bar": "missed, with an error in a change of substrate of 0.63 eV, against a bar of 0.40 and 1.31 for predicting no change", "least_change_taken_as_resolved": "0.65 eV"}, "hole barrier": {"bar": "missed, with an error in a change of substrate of 0.80 eV, against a bar of 0.40 and 1.71 for predicting no change", "least_change_taken_as_resolved": "0.8 eV"}}, "failed": {"a barrier's change between two metals on one substrate": "an error of 0.44 eV, against a bar of 0.40 and 0.38 for predicting no change", "work of separation": "an error in a change of 1.04 J/m², against a bar of 0.45 and 0.54 for predicting no change"}}, "known_limit": "Against measurements of liquid metals on crystals with a gap, this method's works of separation did worse than predicting no change. They are those of ideal, clean faces, and can be many times the measured ones, above all on diamond, SiC and nitrides.", "warnings": ["Nothing tests how far the two crystals would react in time, or whether this interface could be grown. Other faces, endings or oxygen contents can give very different values."], "caution": "Some of these results are doubtful; see the notes after them.", "substrate": {"formula": "SrTiO3", "space_group": "Pm-3m", "lattice_lengths_A": [3.902, 3.902, 3.902], "face": "(100)", "cells_in_the_ending": 1, "outer_planes_before_relaxing": "TiO₂, SrO at 2.0 Å", "on_the_relaxed_bare_face": "each element's outermost atom lies at a depth of 0.0 Å for O, 0.1 Å for Ti and 1.8 Å for Sr", "hse06_gap_eV": 3.34, "r2scan_rvv10_gap_without_spin_orbit_coupling_eV": 2.27, "spin_orbit_coupling_included": true, "bare_ionisation_energy_eV": 7.16, "bare_electron_affinity_eV": 3.82}, "film": {"formula": "Ta4AlC3", "space_group": "P6_3/mmc", "lattice_lengths_A": [3.118, 3.118, 24.13], "face": "(0001)", "cells_in_the_ending": 1, "outer_planes_before_relaxing": "Ta, C at 1.2 Å, Ta at 2.5 Å", "on_the_relaxed_bare_face": "each element's outermost atom lies at a depth of 0.0 Å for Ta, 1.2 Å for C and 9.8 Å for Al", "note": "The lattice lengths are the unstrained crystal's, and the bare levels the strained film's.", "bare_work_function_eV": 4.89}, "fit": "9 cells of Ta₄AlC₃(0001) on 5 of SrTiO₃(100), with [1-100] along [011], in 76.1 Å² and 197 atoms; the film is strained by +2.2% and −1.7% in the plane and +0.0% along its normal", "values": {"electron_barrier_eV": 0.07, "hole_barrier_eV": 3.26, "work_of_separation_J_per_m2": 2.85, "shortest_distance_across_A": 2.12, "interface_dipole_eV": 1.0}, "standard_errors": {"electron_barrier_eV": 0.2, "hole_barrier_eV": 0.2, "interface_dipole_eV": 0.2}, "definitions": {"electron_barrier_eV": "The substrate's conduction edge less the Fermi level.", "hole_barrier_eV": "The Fermi level less the substrate's valence edge.", "work_of_separation_J_per_m2": "The energy to part the interface into two relaxed slabs, with the film still strained.", "shortest_distance_across_A": "The shortest distance between an atom of the substrate and one of the film.", "interface_dipole_eV": "How far joining raises the film's levels against the substrate's, from where a common vacuum level puts them.", "standard_errors": "Rough allowances for tied endings, a field in a slab, charge in r²SCAN's bands or a semimetal's gap on the k-mesh. They aren't statistical, and leave out the method's own error."}, "search": ["the learned potential PET-MAD, with D3's dispersion, relaxed 32 placings of 4 pairs of endings, and has a work of separation of 3.36 J/m² for this one", "SrTiO₃ ends, before relaxing and in one cell of its face, in TiO₂, SrO at 2.0 Å", "Ta₄AlC₃ ends, before relaxing and in one cell of its face, in Ta, C at 1.2 Å, Ta at 2.5 Å"], "other_endings": ["in the same DFT with Ta₄AlC₃ ending in Al, Ta at 2.2 Å, which ranks 0.55 J/m² behind: electron barrier 0.09 eV, hole barrier 3.25 eV, dipole +0.52 eV and work of separation 2.32 J/m², with a bare work function of 4.43 eV for Ta₄AlC₃ and Al–O nearest across (its joined cell's furthest atom, of Al, moved 0.63 Å; less sure, for charge in r²SCAN's own bands)"], "bonding": "shortest distance across 2.12 Å (Ta–O, the film's atom first); contacts within 1.17 times their covalent radii and 0.7 Å of both atoms' shortest: Ta–O 14.4 per nm² at 2.12–2.34 Å, Ta–Ti 6.6 per nm² at 2.71–2.84 Å", "structure": {"cell_A": [[3.902, 3.902, 0.0], [-11.706, 7.804, 0.0], [0.0, 0.0, 43.2]], "symbols": "Sr O Ti O O Sr O Ti O O Sr O Ti O O Sr O Ti O O Sr O Ti O O Sr O Ti O O Sr O Ti O O Sr O Ti O O Sr O Ti O O Sr O Ti O O Sr O Ti O O Sr O Ti O O Sr O Ti O O Sr O Ti O O Sr O Ti O O Sr O Ti O O Sr O Ti O O Sr O Ti O O Sr O Ti O O Sr O Ti O O Sr O Ti O O Sr O Ti O O Sr O Ti O O Sr O Ti O O Sr O Ti O O Al Ta C Ta C Ta C Ta Al Ta C Ta C Ta C Ta Al Ta C Ta C Ta C Ta Al Ta C Ta C Ta C Ta Al Ta C Ta C Ta C Ta Al Ta C Ta C Ta C Ta Al Ta C Ta C Ta C Ta Al Ta C Ta C Ta C Ta Al Ta C Ta C Ta C Ta", "substrate_atoms": 125, "positions_from_the_learned_potential_A": [[-7.8, 7.81, 7.03], [-5.86, 9.75, 6.82], [-5.85, 9.76, 8.72], [-7.81, 9.75, 8.76], [-5.85, 7.8, 8.76], [-7.8, 7.8, 10.77], [-5.85, 9.75, 10.73], [-5.85, 9.76, 12.66], [-7.8, 9.76, 12.66], [-5.85, 7.8, 12.66], [-7.8, 7.8, 14.62], [-5.85, 9.76, 14.62], [-5.85, 9.76, 16.57], [-7.8, 9.76, 16.57], [-5.85, 7.8, 16.57], [-7.8, 7.8, 18.52], [-5.85, 9.76, 18.52], [-5.86, 9.74, 20.44], [-7.81, 9.78, 20.5], [-5.88, 7.8, 20.46], [-7.81, 7.77, 22.33], [-5.84, 9.7, 22.42], [-5.86, 9.75, 24.38], [-7.78, 9.38, 24.49], [-5.45, 7.73, 24.53], [-3.9, 3.9, 7.03], [-1.95, 5.85, 6.82], [-1.95, 5.85, 8.72], [-3.9, 5.85, 8.76], [-1.95, 3.9, 8.76], [-3.9, 3.9, 10.77], [-1.95, 5.85, 10.73], [-1.95, 5.85, 12.66], [-3.9, 5.85, 12.66], [-1.95, 3.9, 12.66], [-3.9, 3.9, 14.62], [-1.95, 5.85, 14.62], [-1.95, 5.85, 16.57], [-3.9, 5.85, 16.57], [-1.95, 3.9, 16.57], [-3.9, 3.9, 18.52], [-1.95, 5.85, 18.52], [-1.95, 5.86, 20.44], [-3.9, 5.87, 20.5], [-1.95, 3.9, 20.46], [-3.9, 3.93, 22.33], [-1.93, 5.79, 22.42], [-1.98, 5.96, 24.34], [-3.86, 5.44, 24.43], [-1.86, 3.92, 24.94], [-3.9, 7.81, 7.03], [-5.86, 5.85, 6.82], [-5.85, 5.85, 8.72], [-7.81, 5.85, 8.76], [-1.95, 7.8, 8.76], [-3.9, 7.8, 10.77], [-5.85, 5.85, 10.73], [-5.85, 5.85, 12.66], [-7.8, 5.85, 12.66], [-5.85, 3.9, 12.66], [-3.9, 7.8, 14.62], [-5.85, 5.85, 14.62], [-5.85, 5.85, 16.57], [-7.8, 5.85, 16.57], [-5.85, 3.9, 16.57], [-3.9, 7.8, 18.52], [-5.85, 5.85, 18.52], [-5.87, 5.85, 20.44], [-7.81, 5.82, 20.47], [-5.83, 3.89, 20.5], [-3.95, 7.8, 22.34], [-5.89, 5.87, 22.42], [-5.9, 5.86, 24.39], [-7.88, 6.25, 24.52], [-2.31, 7.83, 24.49], [-11.7, 7.81, 7.03], [-9.76, 9.75, 6.82], [1.95, 1.95, 8.72], [-0.0, 1.95, 8.76], [-9.76, 7.8, 8.76], [-11.7, 7.8, 10.77], [-9.76, 9.75, 10.73], [1.95, 1.95, 12.66], [0.0, 1.95, 12.66], [-9.76, 7.8, 12.66], [0.0, 0.0, 14.62], [1.95, 1.95, 14.62], [1.95, 1.95, 16.57], [0.0, 1.95, 16.57], [-9.76, 7.8, 16.57], [0.0, 0.0, 18.52], [1.95, 1.95, 18.52], [1.95, 1.95, 20.43], [0.0, 1.95, 20.46], [-9.74, 7.81, 20.5], [-11.69, 7.82, 22.32], [1.89, 1.97, 22.42], [-9.65, 9.72, 24.34], [0.03, 2.03, 24.94], [-10.16, 7.83, 24.42], [0.0, 3.9, 7.03], [-1.95, 1.95, 6.82], [-1.95, 1.95, 8.72], [-0.0, 5.85, 8.76], [1.95, 3.9, 8.76], [0.0, 3.9, 10.77], [-1.95, 1.95, 10.73], [-1.95, 1.95, 12.66], [-0.0, 5.85, 12.66], [1.95, 3.9, 12.66], [0.0, 3.9, 14.62], [-1.95, 1.95, 14.62], [-1.95, 1.95, 16.57], [-0.0, 5.85, 16.57], [1.95, 3.9, 16.57], [0.0, 3.9, 18.52], [-1.95, 1.95, 18.52], [-1.95, 1.96, 20.44], [0.02, 5.85, 20.51], [1.95, 3.92, 20.51], [-0.0, 3.9, 22.33], [-1.85, 2.05, 22.49], [-2.03, 1.87, 24.41], [-0.03, 5.94, 24.5], [2.04, 3.87, 24.5], [-5.71, 9.01, 36.38], [-5.29, 7.27, 34.19], [-4.0, 8.56, 33.0], [-5.74, 8.98, 31.72], [-5.33, 7.23, 30.41], [-4.02, 8.51, 29.08], [-5.78, 9.0, 27.85], [-5.37, 7.33, 26.63], [-7.88, 11.18, 36.38], [-7.46, 9.44, 34.19], [-10.07, 6.82, 33.0], [-7.91, 11.15, 31.72], [-7.49, 9.41, 30.42], [-10.12, 6.8, 29.06], [-7.97, 11.12, 27.81], [-7.59, 9.4, 26.62], [-8.75, 8.14, 36.38], [-8.33, 6.4, 34.19], [-7.04, 7.69, 33.0], [-8.78, 8.12, 31.72], [-8.36, 6.37, 30.41], [-7.09, 7.67, 29.08], [-8.85, 8.06, 27.75], [-8.27, 6.33, 26.63], [-2.24, 1.64, 36.38], [2.08, 3.8, 34.19], [-0.53, 1.19, 33.0], [-2.27, 1.61, 31.72], [2.04, 3.76, 30.41], [-0.55, 1.15, 29.09], [-2.3, 1.59, 27.89], [2.0, 3.77, 26.65], [0.79, 2.5, 36.38], [-10.49, 8.57, 34.19], [-9.2, 9.86, 33.0], [0.76, 2.48, 31.72], [-10.52, 8.54, 30.43], [-9.25, 9.79, 29.07], [0.75, 2.43, 27.77], [-10.61, 8.45, 26.49], [-4.41, 3.8, 36.38], [-0.09, 5.97, 34.19], [-2.7, 3.36, 33.0], [-4.44, 3.78, 31.72], [-0.13, 5.93, 30.41], [-2.74, 3.34, 29.09], [-4.47, 3.73, 27.81], [-0.13, 5.9, 26.65], [-1.38, 4.67, 36.38], [-0.96, 2.93, 34.19], [0.33, 4.22, 33.0], [-1.41, 4.65, 31.72], [-0.99, 2.9, 30.42], [0.28, 4.17, 29.09], [-1.46, 4.64, 27.77], [-1.02, 2.86, 26.62], [-6.58, 5.97, 36.38], [-6.16, 4.24, 34.19], [-4.87, 5.52, 33.0], [-6.61, 5.95, 31.72], [-6.19, 4.2, 30.42], [-4.88, 5.48, 29.06], [-6.6, 5.92, 27.85], [-2.3, 8.02, 26.63], [-3.55, 6.84, 36.38], [-3.12, 5.1, 34.19], [-1.83, 6.39, 33.0], [-3.57, 6.82, 31.72], [-3.15, 5.07, 30.43], [-1.9, 6.34, 29.07], [-3.63, 6.75, 27.75], [-3.24, 4.99, 26.49]], "relaxed_positions_A": [[-7.8, 7.81, 7.03], [-5.86, 9.75, 6.82], [-5.85, 9.76, 8.72], [-7.81, 9.75, 8.76], [-5.85, 7.8, 8.76], [-7.8, 7.8, 10.77], [-5.85, 9.75, 10.73], [-5.85, 9.76, 12.66], [-7.8, 9.76, 12.66], [-5.85, 7.8, 12.66], [-7.8, 7.8, 14.62], [-5.85, 9.76, 14.62], [-5.85, 9.76, 16.57], [-7.8, 9.76, 16.57], [-5.85, 7.8, 16.57], [-7.8, 7.8, 18.52], [-5.85, 9.76, 18.52], [-5.85, 9.75, 20.44], [-7.81, 9.76, 20.52], [-5.87, 7.8, 20.49], [-7.8, 7.8, 22.35], [-5.86, 9.7, 22.46], [-5.85, 9.81, 24.35], [-7.77, 9.47, 24.55], [-5.44, 7.72, 24.57], [-3.9, 3.9, 7.03], [-1.95, 5.85, 6.82], [-1.95, 5.85, 8.72], [-3.9, 5.85, 8.76], [-1.95, 3.9, 8.76], [-3.9, 3.9, 10.77], [-1.95, 5.85, 10.73], [-1.95, 5.85, 12.66], [-3.9, 5.85, 12.66], [-1.95, 3.9, 12.66], [-3.9, 3.9, 14.62], [-1.95, 5.85, 14.62], [-1.95, 5.85, 16.57], [-3.9, 5.85, 16.57], [-1.95, 3.9, 16.57], [-3.9, 3.9, 18.52], [-1.95, 5.85, 18.52], [-1.96, 5.87, 20.44], [-3.9, 5.87, 20.51], [-1.95, 3.9, 20.52], [-3.91, 3.93, 22.36], [-1.95, 5.9, 22.47], [-1.97, 5.88, 24.37], [-3.78, 5.4, 24.56], [-1.56, 3.79, 24.46], [-3.9, 7.81, 7.03], [-5.86, 5.85, 6.82], [-5.85, 5.85, 8.72], [-7.81, 5.85, 8.76], [-1.95, 7.8, 8.76], [-3.9, 7.8, 10.77], [-5.85, 5.85, 10.73], [-5.85, 5.85, 12.66], [-7.8, 5.85, 12.66], [-5.85, 3.9, 12.66], [-3.9, 7.8, 14.62], [-5.85, 5.85, 14.62], [-5.85, 5.85, 16.57], [-7.8, 5.85, 16.57], [-5.85, 3.9, 16.57], [-3.9, 7.8, 18.52], [-5.85, 5.85, 18.52], [-5.85, 5.85, 20.44], [-7.81, 5.84, 20.5], [-5.84, 3.91, 20.48], [-3.91, 7.81, 22.36], [-5.85, 5.84, 22.47], [-5.87, 5.86, 24.38], [-7.88, 6.28, 24.53], [-2.29, 7.86, 24.56], [-11.7, 7.81, 7.03], [-9.76, 9.75, 6.82], [1.95, 1.95, 8.72], [-0.0, 1.95, 8.76], [-9.76, 7.8, 8.76], [-11.7, 7.8, 10.77], [-9.76, 9.75, 10.73], [1.95, 1.95, 12.66], [0.0, 1.95, 12.66], [-9.76, 7.8, 12.66], [0.0, 0.0, 14.62], [1.95, 1.95, 14.62], [1.95, 1.95, 16.57], [0.0, 1.95, 16.57], [-9.76, 7.8, 16.57], [0.0, 0.0, 18.52], [1.95, 1.95, 18.52], [1.95, 1.96, 20.42], [0.0, 1.95, 20.48], [-9.75, 7.8, 20.52], [-11.7, 7.8, 22.32], [1.91, 2.02, 22.47], [-9.68, 9.76, 24.35], [0.13, 2.03, 25.1], [-10.12, 7.86, 24.45], [0.0, 3.9, 7.03], [-1.95, 1.95, 6.82], [-1.95, 1.95, 8.72], [-0.0, 5.85, 8.76], [1.95, 3.9, 8.76], [0.0, 3.9, 10.77], [-1.95, 1.95, 10.73], [-1.95, 1.95, 12.66], [0.0, 5.85, 12.66], [1.95, 3.9, 12.66], [0.0, 3.9, 14.62], [-1.95, 1.95, 14.62], [-1.95, 1.95, 16.57], [0.0, 5.85, 16.57], [1.95, 3.9, 16.57], [0.0, 3.9, 18.52], [-1.95, 1.95, 18.52], [-1.95, 1.95, 20.42], [0.01, 5.85, 20.52], [1.95, 3.9, 20.46], [-0.03, 3.92, 22.33], [-1.89, 1.88, 22.46], [-2.02, 1.97, 24.33], [0.0, 6.08, 24.52], [2.09, 3.91, 24.56], [-5.74, 9.14, 36.47], [-5.32, 7.4, 34.28], [-4.03, 8.69, 33.09], [-5.76, 9.11, 31.81], [-5.34, 7.37, 30.5], [-4.04, 8.64, 29.17], [-5.79, 9.11, 27.93], [-5.39, 7.45, 26.68], [-7.9, 11.31, 36.47], [-7.48, 9.57, 34.28], [-10.1, 6.95, 33.09], [-7.93, 11.28, 31.81], [-7.51, 9.54, 30.5], [-10.12, 6.94, 29.14], [-7.98, 11.24, 27.84], [-7.56, 9.51, 26.68], [-8.77, 8.27, 36.47], [-8.35, 6.53, 34.28], [-7.06, 7.82, 33.09], [-8.8, 8.25, 31.81], [-8.38, 6.51, 30.49], [-7.1, 7.81, 29.16], [-8.82, 8.19, 27.83], [-8.29, 6.44, 26.7], [-2.27, 1.77, 36.47], [2.06, 3.93, 34.28], [-0.56, 1.32, 33.09], [-2.3, 1.74, 31.81], [2.03, 3.9, 30.48], [-0.58, 1.28, 29.12], [-2.3, 1.73, 27.91], [1.99, 3.89, 26.68], [0.77, 2.64, 36.47], [-10.52, 8.7, 34.28], [-9.23, 9.99, 33.09], [0.74, 2.61, 31.81], [-10.55, 8.67, 30.49], [-9.25, 9.94, 29.14], [0.72, 2.58, 27.83], [-10.57, 8.58, 26.63], [-4.44, 3.94, 36.47], [-0.11, 6.1, 34.28], [-2.72, 3.49, 33.09], [-4.46, 3.91, 31.81], [-0.14, 6.06, 30.49], [-2.76, 3.46, 29.15], [-4.5, 3.86, 27.86], [-0.11, 6.03, 26.67], [-1.4, 4.8, 36.47], [-0.98, 3.07, 34.28], [0.31, 4.35, 33.09], [-1.43, 4.78, 31.81], [-1.0, 3.03, 30.48], [0.27, 4.32, 29.15], [-1.47, 4.78, 27.88], [-1.04, 3.06, 26.62], [-6.6, 6.1, 36.47], [-6.18, 4.37, 34.28], [-4.89, 5.65, 33.09], [-6.63, 6.08, 31.81], [-6.21, 4.33, 30.5], [-4.91, 5.63, 29.16], [-6.62, 6.05, 27.92], [-2.32, 8.16, 26.7], [-3.57, 6.97, 36.47], [-3.15, 5.23, 34.28], [-1.86, 6.52, 33.09], [-3.6, 6.95, 31.81], [-3.17, 5.2, 30.5], [-1.88, 6.5, 29.15], [-3.65, 6.92, 27.86], [-3.26, 5.2, 26.72]], "largest_force_eV_per_A": 0.059}, "notes_on_the_results": {"warnings": ["The Fermi level has reached r²SCAN's own conduction band, whose carriers hold it back, so the barriers are less sure. The edges are read just behind the relaxed atoms."]}, "run_times": ["structure search with the learned potential PET-MAD and D3 (197 atoms): 391 s on 16 vCPUs (Intel Xeon).", "r²SCAN+rVV10 potentials and edges of a bulk crystal in our DFT code (5 atoms): 4 s on 16 vCPUs (AMD EPYC).", "HSE06 band edges of a bulk crystal in our DFT code (5 atoms): 5 s on 16 vCPUs (Intel Xeon).", "r²SCAN+rVV10 relaxation of a slab in our DFT code, 5 runs (72 to 197 atoms): 114 to 2,931 s each on 16 vCPUs (Intel Xeon).", "r²SCAN+rVV10 single point of a slab in our DFT code, 5 runs (72 to 197 atoms): 46 to 625 s each on 16 vCPUs (Intel Xeon)."]}